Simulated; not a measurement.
{"series": "Adsorption of the compounds MH4 on Si(111), with one H on each top Si atom", "what_changes": "the central atom M", "about": "These values are gathered from the members' own records, and the series may have further members that aren't given here. A pair of members is compared in the methods that have both. The methods disagree on it if two put it in opposite orders, each by more than any stated margin, and it's otherwise too close to tell if one is within that margin. Signs are counted likewise. A percentage is null where the mean size is within the margin. Agreement between methods doesn't show that they're right.", "quantities": [{"quantity": "adsorption energy, in eV", "methods_and_checks": ["Plane-wave PAW DFT, with one adsorbate in a periodic slab's cell. A learned potential proposed the poses, r²SCAN+rVV10 relaxed the best, and the other functionals took its lowest structure, which they relaxed again on metals and left as it was elsewhere, so another form may be lower in them. Each value is for the lowest structure found in which the adsorbate stays whole, counted from the clean slab and the free adsorbate, and is negative for binding. A member that reacted in every start, or in effect in its lowest structure, is missing. Reactions weren't searched for and no barrier was calculated, so a member with no remark on a lower product may be only metastable too. Members can also differ in their cell, as each one's coverage shows, and unlike surfaces in their slab's thickness and in how fully they're ended."], "members": [{"member": "CH4", "note": "0.9 per nm²; no bond to the surface; its class is unchecked against measurements", "r²SCAN+rVV10": -0.08, "rev-vdW-DF2": -0.09, "RPBE-D3": -0.1, "HSE06-D3": -0.12, "ωB97M-V": -0.11}, {"member": "SiH4", "note": "0.9 per nm²; no bond to the surface; its class is unchecked against measurements", "r²SCAN+rVV10": -0.12, "rev-vdW-DF2": -0.14, "RPBE-D3": -0.14, "HSE06-D3": -0.21, "ωB97M-V": -0.17}, {"member": "GeH4", "note": "0.9 per nm²; no bond to the surface; its class is unchecked against measurements", "r²SCAN+rVV10": -0.12, "rev-vdW-DF2": -0.14, "RPBE-D3": -0.15, "HSE06-D3": -0.22, "ωB97M-V": -0.18}], "agreement": {"margin": 0.05, "all methods": {"on_each_member's_sign": {"agree": 3, "disagree": 0}, "on_each_pair's_order": {"agree": 0, "disagree": 0, "too_close_to_tell": 3}}, "rev-vdW-DF2 against r²SCAN+rVV10": {"on_each_member's_sign": {"agree": 3, "disagree": 0}, "on_each_pair's_order": {"agree": 0, "disagree": 0, "too_close_to_tell": 3}, "mean_difference": -0.0167, "mean_absolute_difference_as_percent_of_the_mean_size": 15.6, "mean_absolute_difference_in_changes_between_members_as_percent_of_their_mean_size": null}, "RPBE-D3 against r²SCAN+rVV10": {"on_each_member's_sign": {"agree": 3, "disagree": 0}, "on_each_pair's_order": {"agree": 0, "disagree": 0, "too_close_to_tell": 3}, "mean_difference": -0.0233, "mean_absolute_difference_as_percent_of_the_mean_size": 21.9, "mean_absolute_difference_in_changes_between_members_as_percent_of_their_mean_size": null}, "HSE06-D3 against r²SCAN+rVV10": {"on_each_member's_sign": {"agree": 3, "disagree": 0}, "on_each_pair's_order": {"agree": 0, "disagree": 0, "too_close_to_tell": 3}, "mean_difference": -0.0767, "mean_absolute_difference_as_percent_of_the_mean_size": 71.9, "mean_absolute_difference_in_changes_between_members_as_percent_of_their_mean_size": null}, "ωB97M-V against r²SCAN+rVV10": {"on_each_member's_sign": {"agree": 3, "disagree": 0}, "on_each_pair's_order": {"agree": 0, "disagree": 0, "too_close_to_tell": 3}, "mean_difference": -0.0467, "mean_absolute_difference_as_percent_of_the_mean_size": 43.8, "mean_absolute_difference_in_changes_between_members_as_percent_of_their_mean_size": null}}}]}